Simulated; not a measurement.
{"material": "Pm-3m SrMg(110) on Pmc2₁ InGaN₂(100) [wurtzite (11-20)]", "family": "metals on semiconductors and insulators", "design": {"substrate": "InGaN2", "film": "SrMg", "fit": 1}, "method": "One abrupt interface between two stoichiometric slabs in vacuum, at 0 K, with the film strained to the substrate. Indices are on the axes of each space group's standard setting. Each crystal was relaxed beforehand in r²SCAN+rVV10 in VASP. The learned potential PET-MAD ranked its faces and endings, and with D3 chose the arrangement, and but for magnetic metals and some other magnets set the film's thinning and inner displacements and each slab's far face, which DFT holds as they are. r²SCAN+rVV10 in our DFT code (PAW, 480 eV, dipole correction) relaxed up to 6 Å on each side of the interface, and the same atoms of each slab alone, for up to three pairs of endings. The values are those of the pair with the highest work of separation less the cost of its two cuts, which is the potential's less what the bare slabs gain in DFT. Band edges are those of the unstrained bulk crystals in HSE06, plus any spin–orbit shift from r²SCAN in VASP, lined up by the atoms' potentials in each slab's middle, and followed to the interface along any field there.", "check_against_measurements": {"summary": "The barriers were compared with published measurements on 249 pairs, whatever face was measured and with a pair's two barriers related by its measured gap, and were 0.45 eV off for electrons and 0.53 for holes (root mean square), with the largest misses on wide gaps. Their differences between two substrates under one metal beat predicting none, though for electrons only narrowly without the gaps of over 5 eV, but those between two metals on one substrate didn't: they were 0.44 eV off against 0.38, though 70% of those measured at 0.2 eV or more had the right sign. The works were compared with those of 62 pairs, mostly from liquid drops on ceramics or glass and then raised by 28% (the median by which the solid metals' calculated surface energies exceed their liquids' measured surface tensions), and were 0.76 J/m² too high on average, most of all on nitrides, SiC and diamond, and their differences were worse than predicting none (1.04 against 0.54 J/m²). The dipole is unchecked. Where two metals' barriers were calculated to differ by 0.65 eV or more, the measured difference was typically a third of that, so a ranking of metals is the calculation's, and may not hold in real contacts. The 25 electron barriers that were calculated at 0.6 eV or less, with 1.5 eV or more for holes, were 0.5 eV too low on average. About a fifth of the library was added after this comparison: most of its magnets, ordered alloys and semimetals, every crystal of over 24 atoms, and those with Pr, Nd or a noble gas. Eleven electron barriers with those metals, seven of them Cr's, were then 0.77 eV off, or 0.43 without Cr on BN, which was 2.2 eV too low. Three more were stopped unfinished.", "properties": {"electron barrier": {"bar": "missed, with an error in a change of substrate of 0.63 eV, against a bar of 0.40 and 1.31 for predicting no change", "least_change_taken_as_resolved": "0.65 eV"}, "hole barrier": {"bar": "missed, with an error in a change of substrate of 0.80 eV, against a bar of 0.40 and 1.71 for predicting no change", "least_change_taken_as_resolved": "0.8 eV"}}, "failed": {"a barrier's change between two metals on one substrate": "an error of 0.44 eV, against a bar of 0.40 and 0.38 for predicting no change", "work of separation": "an error in a change of 1.04 J/m², against a bar of 0.45 and 0.54 for predicting no change"}}, "known_limit": "Against measurements of liquid metals on crystals with a gap, this method's works of separation did worse than predicting no change. They are those of ideal, clean faces, and can be many times the measured ones, above all on diamond, SiC and nitrides.", "warnings": ["Under this face, InGaN₂'s ordered cell has planes with unlike shares of In and Ga, where a random alloy's are alike. So its bare levels and the values belong to this ordering and ending, and needn't be the alloy's.", "InGaN₂ is a small ordered cell, which stands for a crystal whose mixed atoms are usually disordered. Its gap and band edges may differ from a random one's by a few tenths of an eV.", "Nothing tests how far the two crystals would react in time, or whether this interface could be grown. Other faces, endings or oxygen contents can give very different values."], "caution": "Some of these results are doubtful; see the notes after them.", "substrate": {"formula": "InGaN2", "space_group": "Pmc2_1", "lattice_lengths_A": [3.341, 5.848, 5.45], "face": "(100)", "cells_in_the_ending": 1, "outer_planes_before_relaxing": "In₂N₂, Ga₂N₂ at 1.7 Å", "on_the_relaxed_bare_face": "each element's outermost atom lies at a depth of 0.0 Å for N, 0.1 Å for In and 1.6 Å for Ga", "hse06_gap_eV": 1.59, "r2scan_rvv10_gap_without_spin_orbit_coupling_eV": 0.82, "spin_orbit_coupling_included": true, "bare_ionisation_energy_eV": 5.53, "bare_electron_affinity_eV": 3.94}, "film": {"formula": "SrMg", "space_group": "Pm-3m", "lattice_lengths_A": [4.179, 4.179, 4.179], "face": "(110)", "cells_in_the_ending": 1, "outer_planes_before_relaxing": "SrMg, SrMg at 3.0 Å", "on_the_relaxed_bare_face": "each element's outermost atom lies at a depth of 0.0 Å for Sr and 0.4 Å for Mg", "note": "The lattice lengths are the unstrained crystal's, and the bare levels the strained film's.", "bare_work_function_eV": 2.98}, "fit": "4 cells of SrMg(110) on 3 of InGaN₂(100), with [1-10] along [010], in 95.6 Å² and 200 atoms; the film is strained by −1.0% and −2.2% in the plane and +0.7% along its normal", "values": {"electron_barrier_eV": 0.31, "hole_barrier_eV": 1.28, "work_of_separation_J_per_m2": 2.03, "shortest_distance_across_A": 2.06, "interface_dipole_eV": -1.27}, "standard_errors": {"electron_barrier_eV": 0.2, "hole_barrier_eV": 0.2, "interface_dipole_eV": 0.2}, "definitions": {"electron_barrier_eV": "The substrate's conduction edge less the Fermi level.", "hole_barrier_eV": "The Fermi level less the substrate's valence edge.", "work_of_separation_J_per_m2": "The energy to part the interface into two relaxed slabs, with the film still strained.", "shortest_distance_across_A": "The shortest distance between an atom of the substrate and one of the film.", "interface_dipole_eV": "How far joining raises the film's levels against the substrate's, from where a common vacuum level puts them.", "standard_errors": "Rough allowances for tied endings, a field in a slab, charge in r²SCAN's bands or a semimetal's gap on the k-mesh. They aren't statistical, and leave out the method's own error."}, "search": ["the learned potential PET-MAD, with D3's dispersion, relaxed 32 placings of 2 pairs of endings, and has a work of separation of 1.92 J/m² for this one", "InGaN₂ ends, before relaxing and in one cell of its face, in In₂N₂, Ga₂N₂ at 1.7 Å", "SrMg ends, before relaxing and in one cell of its face, in SrMg, SrMg at 3.0 Å", "InGaN₂'s indices are on its ordered cell's axes, and its (100) is the (11-20) face of its parent wurtzite"], "other_endings": ["in the same DFT with InGaN₂ ending in Ga₂N₂, In₂N₂ at 1.7 Å, which ranks 0.22 J/m² behind: electron barrier −0.07 eV, hole barrier 1.67 eV, dipole −2.06 eV and work of separation 1.82 J/m², with a bare ionisation energy of 6.71 eV for InGaN₂ and Mg–N nearest across (its joined cell's furthest atom, of Mg, moved 0.98 Å; less sure, for charge in r²SCAN's own bands and a negative barrier)"], "bonding": "shortest distance across 2.06 Å (Mg–N, the film's atom first); contacts within 1.17 times their covalent radii and 0.7 Å of both atoms' shortest: Mg–N 4.2 per nm² at 2.06–2.08 Å, Sr–N 2.1 per nm² at 2.41–2.42 Å, Sr–In 6.3 per nm² at 3.08–3.21 Å", "structure": {"cell_A": [[0.0, 5.848, 0.0], [-16.349, 0.0, 0.0], [0.0, 0.0, 46.08]], "symbols": "Ga Ga N N In In N N Ga Ga N N In In N N Ga Ga N N In In N N Ga Ga N N In In N N Ga Ga N N In In N N Ga Ga N N In In N N Ga Ga N N In In N N Ga Ga N N In In N N Ga Ga N N In In N N Ga Ga N N In In N N Ga Ga N N In In N N Ga Ga N N In In N N Ga Ga N N In In N N Ga Ga N N In In N N Ga Ga N N In In N N Ga Ga N N In In N N Ga Ga N N In In N N Ga Ga N N In In N N Ga Ga N N In In N N Ga Ga N N In In N N Ga Ga N N In In N N Sr Mg Sr Mg Sr Mg Sr Mg Sr Mg Sr Mg Sr Mg Sr Mg Sr Mg Sr Mg Sr Mg Sr Mg Sr Mg Sr Mg Sr Mg Sr Mg", "substrate_atoms": 168, "positions_from_the_learned_potential_A": [[-8.08, 3.64, 6.87], [-10.81, 2.21, 6.87], [-6.28, 3.78, 6.54], [-9.01, 2.07, 6.55], [-10.92, 4.88, 8.18], [-8.19, 0.97, 8.18], [-8.75, 4.76, 8.29], [-6.03, 1.09, 8.29], [-8.16, 3.85, 9.96], [-10.89, 2.0, 9.96], [-6.22, 3.78, 9.91], [-8.94, 2.07, 9.91], [-10.9, 4.84, 11.6], [-8.17, 1.01, 11.6], [-8.73, 4.77, 11.6], [-6.0, 1.08, 11.6], [-8.17, 3.86, 13.27], [-10.89, 1.99, 13.27], [-6.22, 3.76, 13.27], [-8.95, 2.09, 13.27], [-10.9, 4.84, 14.94], [-8.17, 1.01, 14.94], [-8.73, 4.77, 14.94], [-6.0, 1.08, 14.94], [-8.17, 3.86, 16.61], [-10.89, 1.99, 16.61], [-6.22, 3.76, 16.61], [-8.95, 2.09, 16.61], [-10.9, 4.84, 18.28], [-8.17, 1.01, 18.28], [-8.73, 4.77, 18.28], [-6.0, 1.08, 18.28], [-8.17, 3.86, 19.95], [-10.89, 1.99, 19.95], [-6.22, 3.76, 19.95], [-8.95, 2.09, 19.95], [-10.9, 4.84, 21.62], [-8.17, 1.01, 21.62], [-8.73, 4.77, 21.62], [-6.0, 1.08, 21.62], [-8.17, 3.86, 23.29], [-10.89, 1.99, 23.29], [-6.22, 3.76, 23.29], [-8.95, 2.09, 23.29], [-10.89, 4.84, 24.95], [-8.18, 1.05, 24.98], [-8.73, 4.82, 24.9], [-6.01, 1.09, 24.96], [-8.19, 3.97, 26.57], [-10.95, 1.99, 26.63], [-6.25, 3.76, 26.62], [-9.0, 2.2, 26.61], [-10.89, 4.89, 28.32], [-8.2, 1.28, 28.35], [-8.7, 5.0, 28.13], [-5.98, 1.13, 28.33], [-2.63, 3.64, 6.87], [-5.36, 2.21, 6.87], [-0.83, 3.78, 6.54], [-3.56, 2.07, 6.55], [-5.47, 4.88, 8.18], [-2.74, 0.97, 8.18], [-3.3, 4.76, 8.29], [-0.58, 1.09, 8.29], [-2.71, 3.85, 9.96], [-5.44, 2.0, 9.96], [-0.77, 3.78, 9.91], [-3.49, 2.07, 9.91], [-5.45, 4.84, 11.6], [-2.72, 1.01, 11.6], [-3.28, 4.77, 11.6], [-0.55, 1.08, 11.6], [-2.72, 3.86, 13.27], [-5.44, 1.99, 13.27], [-0.77, 3.76, 13.27], [-3.5, 2.09, 13.27], [-5.45, 4.84, 14.94], [-2.72, 1.01, 14.94], [-3.28, 4.77, 14.94], [-0.55, 1.08, 14.94], [-2.72, 3.86, 16.61], [-5.44, 1.99, 16.61], [-0.77, 3.76, 16.61], [-3.5, 2.09, 16.61], [-5.45, 4.84, 18.28], [-2.72, 1.01, 18.28], [-3.28, 4.77, 18.28], [-0.55, 1.08, 18.28], [-2.72, 3.86, 19.95], [-5.44, 1.99, 19.95], [-0.77, 3.76, 19.95], [-3.5, 2.09, 19.95], [-5.45, 4.84, 21.62], [-2.72, 1.01, 21.62], [-3.28, 4.77, 21.62], [-0.55, 1.08, 21.62], [-2.72, 3.86, 23.29], [-5.44, 1.99, 23.29], [-0.77, 3.76, 23.29], [-3.5, 2.09, 23.29], [-5.45, 4.85, 24.96], [-2.72, 1.0, 24.95], [-3.28, 4.76, 24.96], [-0.56, 1.02, 24.89], [-2.76, 3.86, 26.64], [-5.44, 1.98, 26.63], [-0.82, 3.64, 26.64], [-3.5, 2.07, 26.64], [-5.64, 4.81, 28.38], [-2.67, 0.97, 28.3], [-3.38, 4.75, 28.34], [-0.49, 0.81, 28.11], [-13.53, 3.64, 6.87], [-16.26, 2.21, 6.87], [-11.73, 3.78, 6.54], [-14.46, 2.07, 6.55], [-0.02, 4.88, 8.18], [-13.64, 0.97, 8.18], [-14.2, 4.76, 8.29], [-11.48, 1.09, 8.29], [-13.61, 3.85, 9.96], [-16.34, 2.0, 9.96], [-11.67, 3.78, 9.91], [-14.39, 2.07, 9.91], [-16.35, 4.84, 11.6], [-13.62, 1.01, 11.6], [-14.18, 4.77, 11.6], [-11.45, 1.08, 11.6], [-13.62, 3.86, 13.27], [-16.34, 1.99, 13.27], [-11.67, 3.76, 13.27], [-14.4, 2.09, 13.27], [-16.35, 4.84, 14.94], [-13.62, 1.01, 14.94], [-14.18, 4.77, 14.94], [-11.45, 1.08, 14.94], [-13.62, 3.86, 16.61], [-16.34, 1.99, 16.61], [-11.67, 3.76, 16.61], [-14.4, 2.09, 16.61], [-16.35, 4.84, 18.28], [-13.62, 1.01, 18.28], [-14.18, 4.77, 18.28], [-11.45, 1.08, 18.28], [-13.62, 3.86, 19.95], [-16.34, 1.99, 19.95], [-11.67, 3.76, 19.95], [-14.4, 2.09, 19.95], [-16.35, 4.84, 21.62], [-13.62, 1.01, 21.62], [-14.18, 4.77, 21.62], [-11.45, 1.08, 21.62], [-13.62, 3.86, 23.29], [-16.34, 1.99, 23.29], [-11.67, 3.76, 23.29], [-14.4, 2.09, 23.29], [-0.01, 4.79, 25.0], [-13.63, 0.99, 24.95], [-14.18, 4.76, 24.96], [-11.46, 1.08, 24.96], [-13.62, 3.86, 26.62], [-0.01, 1.86, 26.56], [-11.68, 3.79, 26.64], [-14.42, 2.09, 26.6], [-0.03, 4.51, 28.43], [-13.85, 1.03, 28.36], [-14.15, 4.71, 28.32], [-11.55, 1.12, 28.36], [-0.15, 3.02, 39.54], [-2.19, 0.1, 39.31], [-0.15, 0.1, 36.5], [-2.19, 3.03, 36.61], [-0.17, 3.29, 33.36], [-2.09, 0.23, 33.68], [-0.15, 1.01, 30.48], [-2.47, 3.46, 29.73], [-4.23, 3.02, 39.54], [-6.28, 0.1, 39.31], [-4.24, 0.1, 36.5], [-6.28, 3.03, 36.61], [-4.25, 2.98, 33.54], [-6.38, 5.83, 33.62], [-4.18, 5.81, 30.91], [-6.02, 2.43, 29.96], [-8.32, 3.02, 39.54], [-10.37, 0.1, 39.31], [-8.32, 0.1, 36.5], [-10.36, 3.03, 36.61], [-8.33, 2.79, 33.52], [-10.26, 5.84, 33.67], [-8.34, 4.93, 30.52], [-10.55, 2.41, 29.7], [-12.41, 3.02, 39.54], [-14.45, 0.1, 39.31], [-12.41, 0.1, 36.5], [-14.45, 3.03, 36.61], [-12.42, 3.07, 33.55], [-14.56, 0.25, 33.64], [-12.36, 0.2, 30.92], [-14.01, 3.44, 29.94]], "relaxed_positions_A": [[-8.08, 3.64, 6.87], [-10.81, 2.21, 6.87], [-6.28, 3.78, 6.54], [-9.01, 2.07, 6.55], [-10.92, 4.88, 8.18], [-8.19, 0.97, 8.18], [-8.75, 4.76, 8.29], [-6.03, 1.09, 8.29], [-8.16, 3.85, 9.96], [-10.89, 2.0, 9.96], [-6.22, 3.78, 9.91], [-8.94, 2.07, 9.91], [-10.9, 4.84, 11.6], [-8.17, 1.01, 11.6], [-8.73, 4.77, 11.6], [-6.0, 1.08, 11.6], [-8.17, 3.86, 13.27], [-10.89, 1.99, 13.27], [-6.22, 3.76, 13.27], [-8.95, 2.09, 13.27], [-10.9, 4.84, 14.94], [-8.17, 1.01, 14.94], [-8.73, 4.77, 14.94], [-6.0, 1.08, 14.94], [-8.17, 3.86, 16.61], [-10.89, 1.99, 16.61], [-6.22, 3.76, 16.61], [-8.95, 2.09, 16.61], [-10.9, 4.84, 18.28], [-8.17, 1.01, 18.28], [-8.73, 4.77, 18.28], [-6.0, 1.08, 18.28], [-8.17, 3.86, 19.95], [-10.89, 1.99, 19.95], [-6.22, 3.76, 19.95], [-8.95, 2.09, 19.95], [-10.9, 4.84, 21.62], [-8.17, 1.01, 21.62], [-8.73, 4.77, 21.62], [-6.0, 1.08, 21.62], [-8.17, 3.86, 23.29], [-10.89, 1.99, 23.29], [-6.22, 3.76, 23.29], [-8.95, 2.09, 23.29], [-10.89, 4.84, 24.95], [-8.18, 1.06, 25.0], [-8.73, 4.82, 24.89], [-6.01, 1.08, 24.96], [-8.19, 3.98, 26.57], [-10.94, 1.99, 26.63], [-6.24, 3.75, 26.61], [-8.99, 2.2, 26.63], [-10.84, 4.89, 28.29], [-8.19, 1.3, 28.38], [-8.67, 5.01, 28.13], [-5.97, 1.13, 28.34], [-2.63, 3.64, 6.87], [-5.36, 2.21, 6.87], [-0.83, 3.78, 6.54], [-3.56, 2.07, 6.55], [-5.47, 4.88, 8.18], [-2.74, 0.97, 8.18], [-3.3, 4.76, 8.29], [-0.58, 1.09, 8.29], [-2.71, 3.85, 9.96], [-5.44, 2.0, 9.96], [-0.77, 3.78, 9.91], [-3.49, 2.07, 9.91], [-5.45, 4.84, 11.6], [-2.72, 1.01, 11.6], [-3.28, 4.77, 11.6], [-0.55, 1.08, 11.6], [-2.72, 3.86, 13.27], [-5.44, 1.99, 13.27], [-0.77, 3.76, 13.27], [-3.5, 2.09, 13.27], [-5.45, 4.84, 14.94], [-2.72, 1.01, 14.94], [-3.28, 4.77, 14.94], [-0.55, 1.08, 14.94], [-2.72, 3.86, 16.61], [-5.44, 1.99, 16.61], [-0.77, 3.76, 16.61], [-3.5, 2.09, 16.61], [-5.45, 4.84, 18.28], [-2.72, 1.01, 18.28], [-3.28, 4.77, 18.28], [-0.55, 1.08, 18.28], [-2.72, 3.86, 19.95], [-5.44, 1.99, 19.95], [-0.77, 3.76, 19.95], [-3.5, 2.09, 19.95], [-5.45, 4.84, 21.62], [-2.72, 1.01, 21.62], [-3.28, 4.77, 21.62], [-0.55, 1.08, 21.62], [-2.72, 3.86, 23.29], [-5.44, 1.99, 23.29], [-0.77, 3.76, 23.29], [-3.5, 2.09, 23.29], [-5.45, 4.85, 24.96], [-2.72, 1.01, 24.95], [-3.28, 4.77, 24.96], [-0.56, 1.03, 24.89], [-2.76, 3.87, 26.63], [-5.44, 1.98, 26.64], [-0.82, 3.65, 26.63], [-3.5, 2.07, 26.65], [-5.63, 4.81, 28.35], [-2.66, 0.97, 28.29], [-3.36, 4.76, 28.34], [-0.49, 0.84, 28.13], [-13.53, 3.64, 6.87], [-16.26, 2.21, 6.87], [-11.73, 3.78, 6.54], [-14.46, 2.07, 6.55], [-0.02, 4.88, 8.18], [-13.64, 0.97, 8.18], [-14.2, 4.76, 8.29], [-11.48, 1.09, 8.29], [-13.61, 3.85, 9.96], [-16.34, 2.0, 9.96], [-11.67, 3.78, 9.91], [-14.39, 2.07, 9.91], [-16.35, 4.84, 11.6], [-13.62, 1.01, 11.6], [-14.18, 4.77, 11.6], [-11.45, 1.08, 11.6], [-13.62, 3.86, 13.27], [-16.34, 1.99, 13.27], [-11.67, 3.76, 13.27], [-14.4, 2.09, 13.27], [-16.35, 4.84, 14.94], [-13.62, 1.01, 14.94], [-14.18, 4.77, 14.94], [-11.45, 1.08, 14.94], [-13.62, 3.86, 16.61], [-16.34, 1.99, 16.61], [-11.67, 3.76, 16.61], [-14.4, 2.09, 16.61], [-16.35, 4.84, 18.28], [-13.62, 1.01, 18.28], [-14.18, 4.77, 18.28], [-11.45, 1.08, 18.28], [-13.62, 3.86, 19.95], [-16.34, 1.99, 19.95], [-11.67, 3.76, 19.95], [-14.4, 2.09, 19.95], [-16.35, 4.84, 21.62], [-13.62, 1.01, 21.62], [-14.18, 4.77, 21.62], [-11.45, 1.08, 21.62], [-13.62, 3.86, 23.29], [-16.34, 1.99, 23.29], [-11.67, 3.76, 23.29], [-14.4, 2.09, 23.29], [-0.01, 4.8, 25.0], [-13.63, 1.0, 24.96], [-14.18, 4.77, 24.96], [-11.46, 1.08, 24.96], [-13.61, 3.88, 26.63], [-0.01, 1.88, 26.57], [-11.67, 3.79, 26.65], [-14.41, 2.1, 26.6], [-0.01, 4.55, 28.39], [-13.81, 1.05, 28.35], [-14.14, 4.73, 28.32], [-11.53, 1.11, 28.35], [-0.12, 2.97, 39.6], [-2.16, 0.04, 39.38], [-0.12, 0.05, 36.56], [-2.16, 2.98, 36.67], [-0.11, 3.2, 33.5], [-2.1, 0.15, 33.71], [-0.15, 0.97, 30.51], [-2.45, 3.45, 29.68], [-4.2, 2.97, 39.6], [-6.25, 0.04, 39.38], [-4.2, 0.05, 36.56], [-6.24, 2.98, 36.67], [-4.22, 2.93, 33.59], [-6.32, 5.81, 33.66], [-4.19, 5.78, 30.9], [-5.99, 2.43, 29.94], [-8.29, 2.97, 39.6], [-10.34, 0.04, 39.38], [-8.29, 0.05, 36.56], [-10.33, 2.98, 36.67], [-8.29, 2.76, 33.53], [-10.27, 5.82, 33.71], [-8.33, 4.93, 30.52], [-10.59, 2.42, 29.67], [-12.38, 2.97, 39.6], [-14.42, 0.04, 39.38], [-12.38, 0.05, 36.56], [-14.42, 2.98, 36.67], [-12.39, 3.02, 33.59], [-14.49, 0.16, 33.68], [-12.37, 0.13, 30.91], [-14.12, 3.44, 29.92]], "largest_force_eV_per_A": 0.033}, "notes_on_the_results": {"warnings": ["The Fermi level has reached r²SCAN's own conduction band, whose carriers hold it back, so the barriers are less sure. The edges are read just behind the relaxed atoms."]}, "run_times": ["structure search with the learned potential PET-MAD and D3 (200 atoms): 387 s on 16 vCPUs (AMD EPYC).", "r²SCAN+rVV10 potentials and edges of a bulk crystal in our DFT code (8 atoms): 4 s on 16 vCPUs (AMD EPYC).", "HSE06 band edges of a bulk crystal in our DFT code (8 atoms): 22 s on 16 vCPUs (AMD EPYC).", "r²SCAN+rVV10 relaxation of a slab in our DFT code, 4 runs (168 to 200 atoms): 295 to 2,444 s each on 16 vCPUs (Intel Xeon).", "r²SCAN+rVV10 single point of a slab in our DFT code, 2 runs (200 atoms): 217 to 263 s each on 60 vCPUs (Intel Xeon).", "r²SCAN+rVV10 single point of a slab in our DFT code, 2 runs (168 atoms): 267 to 295 s each on 16 vCPUs (Intel Xeon).", "r²SCAN+rVV10 relaxation of a slab in our DFT code (32 atoms): 159 s on 16 vCPUs (Intel Xeon).", "r²SCAN+rVV10 single point of a slab in our DFT code (32 atoms): 63 s on 16 vCPUs (Intel Xeon)."]}